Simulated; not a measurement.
{"material": "R3m Sb₂TeSe₂(0001) on I-42d CuAlTe₂(110)", "family": "junctions of semiconductors and insulators", "design": {"substrate": "CuAlTe2", "film": "Sb2TeSe2", "fit": 1}, "method": "One abrupt interface between two stoichiometric slabs in vacuum, at 0 K, with the film strained to the substrate. Indices are on the axes of each space group's standard setting. Each crystal was relaxed beforehand in r²SCAN+rVV10 in VASP. The learned potential PET-MAD ranked its faces and endings, and with D3 chose the arrangement, and but for magnetic metals and some other magnets set the film's thinning and inner displacements and each slab's far face, which DFT holds as they are. r²SCAN+rVV10 in our DFT code (PAW, 480 eV, dipole correction) relaxed up to 6 Å on each side of the interface, and the same atoms of each slab alone, for up to three pairs of endings. The values are those of the pair with the highest work of separation less the cost of its two cuts, which is the potential's less what the bare slabs gain in DFT. Band edges are those of the unstrained bulk crystals in HSE06, plus any spin–orbit shift, lined up by the atoms' potentials in each slab's middle, and followed to the interface along any field there. The spin–orbit shifts of Sb₂TeSe₂ are HSE06's own, on that build. They're how far the whole zone's edges move, against the mean potential, when the coupling is turned on. The spin–orbit shifts of CuAlTe₂ are from r²SCAN in VASP.", "check_against_measurements": {"summary": "The valence offsets were compared with published measurements on 103 pairs, whatever face was measured, and the conduction offsets on 40, many of them derived from measured gaps. They were 0.91 and 0.93 eV off (root mean square). Half of the valence offsets were within 0.38 eV, but 19 missed by over 1 eV, and the worst by 3.9 eV. Sorted afterwards, those with a face that is said to be made neutral by a partly filled plane, or with a warning of a field, did no better than predicting no change, and those with a gap of over 6 eV were about 1.2 eV off. The work and the dipole are unchecked. About a fifth of the library was added after this comparison: most of its magnets, ordered alloys and semimetals, every crystal of over 24 atoms, and those with Pr, Nd or a noble gas.", "properties": {"valence offset": {"bar": "missed, with a mean error in a change of 0.92 eV, against a bar of 0.35 and 1.76 for predicting no change", "least_change_taken_as_resolved": "0.95 eV"}, "conduction offset": {"bar": "missed, with a mean error in a change of 0.70 eV, against a bar of 0.35 and 1.42 for predicting no change", "least_change_taken_as_resolved": "0.95 eV"}}}, "known_limit": "Our DFT code often warns that a k-mesh, which is shifted off Γ, lacks the crystal's symmetry. For 107 bulk crystals with that warning, the HSE06 gaps were within 0.1 eV of VASP's. Its effect on the slabs is untested.", "warnings": ["Nothing tests how far the two crystals would react in time, or whether this interface could be grown. Other faces, endings or oxygen contents can give very different values."], "caution": "Some of these results are doubtful; see the notes after them.", "substrate": {"formula": "CuAlTe2", "space_group": "I-42d", "lattice_lengths_A": [6.017, 6.017, 11.96], "face": "(110)", "cells_in_the_ending": 1, "outer_planes_before_relaxing": "CuAlTe₂, CuAlTe₂ at 2.2 Å", "on_the_relaxed_bare_face": "each element's outermost atom lies at a depth of 0.0 Å for Te, 1.0 Å for Cu and 1.1 Å for Al", "hse06_gap_eV": 2.11, "r2scan_rvv10_gap_without_spin_orbit_coupling_eV": 1.69, "spin_orbit_coupling_included": true, "bare_ionisation_energy_eV": 5.32, "bare_electron_affinity_eV": 3.21}, "film": {"formula": "Sb2TeSe2", "space_group": "R3m", "lattice_lengths_A": [4.113, 4.113, 29.757], "face": "(0001)", "cells_in_the_ending": 1, "outer_planes_before_relaxing": "Te, Sb at 1.8 Å", "on_the_relaxed_bare_face": "each element's outermost atom lies at a depth of 0.0 Å for Te, 1.7 Å for Sb and 3.5 Å for Se", "note": "The lattice lengths are the unstrained crystal's, and the bare levels the strained film's.", "hse06_gap_eV": 0.33, "r2scan_rvv10_gap_without_spin_orbit_coupling_eV": 0.57, "spin_orbit_coupling_included": true, "bare_ionisation_energy_eV": 4.97, "bare_electron_affinity_eV": 4.64}, "fit": "10 cells of Sb₂TeSe₂(0001) on 3 of CuAlTe₂(110), with [10-10] along [1-11], in 152.7 Å² and 258 atoms; the film is strained by +3.1% and +1.1% in the plane and −2.0% along its normal", "values": {"valence_offset_eV": -0.12, "conduction_offset_eV": -1.9, "work_of_separation_J_per_m2": 0.16, "shortest_distance_across_A": 3.08, "interface_dipole_eV": -0.46, "alignment": "between types I and II, as the two valence edges are nearly level"}, "standard_errors": {"valence_offset_eV": 0.1, "conduction_offset_eV": 0.1, "interface_dipole_eV": 0.1}, "definitions": {"valence_offset_eV": "The film's valence edge less the substrate's.", "conduction_offset_eV": "The film's conduction edge less the substrate's.", "work_of_separation_J_per_m2": "The energy to part the interface into two relaxed slabs, with the film still strained.", "shortest_distance_across_A": "The shortest distance between an atom of the substrate and one of the film.", "interface_dipole_eV": "How far joining raises the film's levels against the substrate's, from where a common vacuum level puts them.", "standard_errors": "Rough allowances for tied endings, a field in a slab, charge in r²SCAN's bands or a semimetal's gap on the k-mesh. They aren't statistical, and leave out the method's own error."}, "search": ["the learned potential PET-MAD, with D3's dispersion, relaxed 32 placings, and has a work of separation of 0.15 J/m² for this one", "CuAlTe₂ ends, before relaxing and in one cell of its face, in CuAlTe₂, CuAlTe₂ at 2.2 Å", "Sb₂TeSe₂ ends, before relaxing and in one cell of its face, in Te, Sb at 1.8 Å"], "other_endings": [], "bonding": "shortest distance across 3.08 Å (Te–Al, the film's atom first); contacts within 1.17 times their covalent radii and 0.7 Å of both atoms' shortest: none", "structure": {"cell_A": [[7.339, 0.0, 0.0], [0.121, 20.801, 0.0], [0.0, 0.0, 60.48]], "symbols": "Te Cu Al Te Te Cu Al Te Te Cu Al Te Te Cu Al Te Te Cu Al Te Te Cu Al Te Te Cu Al Te Te Cu Al Te Te Cu Al Te Te Cu Al Te Te Cu Al Te Te Cu Al Te Te Cu Al Te Te Cu Al Te Te Cu Al Te Te Cu Al Te Te Cu Al Te Te Cu Al Te Te Cu Al Te Te Cu Al Te Te Cu Al Te Te Cu Al Te Te Cu Al Te Te Cu Al Te Te Cu Al Te Te Cu Al Te Te Cu Al Te Se Sb Se Sb Te Se Sb Se Sb Te Se Sb Se Sb Te Se Sb Se Sb Te Se Sb Se Sb Te Se Sb Se Sb Te Se Sb Se Sb Te Se Sb Se Sb Te Se Sb Se Sb Te Se Sb Se Sb Te Se Sb Se Sb Te Se Sb Se Sb Te Se Sb Se Sb Te Se Sb Se Sb Te Se Sb Se Sb Te Se Sb Se Sb Te Se Sb Se Sb Te Se Sb Se Sb Te Se Sb Se Sb Te Se Sb Se Sb Te Se Sb Se Sb Te Se Sb Se Sb Te Se Sb Se Sb Te Se Sb Se Sb Te Se Sb Se Sb Te Se Sb Se Sb Te Se Sb Se Sb Te Se Sb Se Sb Te Se Sb Se Sb Te Se Sb Se Sb Te", "substrate_atoms": 108, "positions_from_the_learned_potential_A": [[2.34, 6.09, 7.16], [4.53, 7.24, 7.86], [1.87, 3.65, 7.95], [7.25, 2.57, 6.82], [6.15, 6.0, 9.33], [6.5, 3.4, 9.11], [1.24, 7.01, 9.32], [3.84, 2.68, 9.35], [0.06, 2.6, 11.41], [2.49, 3.47, 11.39], [4.92, 6.9, 11.45], [2.44, 6.05, 11.48], [3.66, 2.57, 13.53], [1.26, 6.93, 13.57], [6.14, 3.47, 13.57], [6.17, 6.1, 13.61], [2.5, 6.1, 15.66], [4.93, 6.93, 15.7], [2.47, 3.47, 15.7], [7.33, 2.57, 15.74], [6.13, 6.04, 17.79], [6.14, 3.47, 17.83], [1.26, 6.93, 17.83], [3.71, 2.63, 17.86], [0.06, 2.66, 19.91], [2.53, 3.42, 20.06], [4.93, 6.94, 19.95], [2.47, 6.01, 19.98], [3.69, 2.53, 22.21], [1.36, 6.91, 22.12], [6.14, 3.49, 22.09], [6.22, 6.11, 22.07], [2.3, 6.17, 24.37], [7.07, 0.28, 23.56], [2.44, 3.63, 24.32], [7.31, 2.7, 24.27], [7.28, 13.02, 7.16], [2.12, 14.18, 7.86], [6.81, 10.58, 7.95], [4.84, 9.5, 6.82], [3.75, 12.93, 9.33], [4.09, 10.33, 9.11], [6.18, 13.94, 9.32], [1.43, 9.62, 9.35], [4.99, 9.53, 11.41], [0.09, 10.41, 11.39], [2.52, 13.83, 11.45], [7.38, 12.98, 11.48], [1.26, 9.5, 13.53], [6.2, 13.87, 13.57], [3.73, 10.4, 13.57], [3.77, 13.03, 13.61], [0.1, 13.03, 15.66], [2.53, 13.87, 15.7], [0.06, 10.4, 15.7], [4.93, 9.5, 15.74], [3.72, 12.97, 17.79], [3.73, 10.4, 17.83], [6.2, 13.87, 17.83], [1.3, 9.56, 17.86], [4.94, 9.56, 19.93], [0.06, 10.32, 20.02], [2.54, 13.86, 19.95], [0.09, 12.92, 19.93], [1.18, 9.48, 22.19], [6.27, 13.71, 22.06], [3.65, 10.37, 22.1], [3.8, 13.01, 22.07], [7.3, 13.05, 24.27], [4.5, 7.08, 23.62], [7.21, 10.5, 24.31], [4.76, 9.54, 24.28], [4.87, 19.95, 7.16], [6.93, 0.31, 7.86], [4.4, 17.52, 7.95], [2.44, 16.43, 6.82], [1.34, 19.87, 9.33], [1.69, 17.26, 9.11], [3.65, 0.07, 9.32], [6.37, 16.55, 9.35], [2.58, 16.47, 11.41], [5.02, 17.34, 11.39], [7.45, 20.77, 11.45], [4.97, 19.92, 11.48], [6.19, 16.44, 13.53], [3.79, 20.8, 13.57], [1.32, 17.33, 13.57], [1.36, 19.97, 13.61], [5.03, 19.97, 15.66], [0.12, 20.8, 15.7], [4.99, 17.33, 15.7], [2.52, 16.44, 15.74], [1.32, 19.9, 17.79], [1.32, 17.33, 17.83], [3.79, 20.8, 17.83], [6.23, 16.5, 17.86], [2.56, 16.48, 19.87], [4.98, 17.36, 19.96], [0.04, 0.05, 19.93], [5.04, 19.94, 19.98], [6.21, 16.32, 21.97], [4.0, 20.68, 22.24], [1.26, 17.37, 21.98], [1.48, 19.98, 22.01], [5.12, 20.0, 24.44], [2.14, 14.09, 23.63], [4.65, 17.76, 23.44], [2.44, 16.59, 24.16], [5.97, 7.63, 53.66], [4.73, 5.55, 52.21], [7.16, 5.55, 50.41], [5.93, 7.64, 48.6], [1.03, 7.65, 46.87], [7.16, 5.56, 43.93], [5.95, 7.64, 42.46], [1.04, 7.64, 40.69], [7.15, 5.56, 38.88], [5.92, 7.65, 37.15], [1.06, 7.64, 34.21], [7.16, 5.56, 32.74], [5.84, 7.52, 30.86], [0.96, 3.45, 28.98], [7.1, 5.59, 27.32], [5.95, 3.47, 53.66], [4.71, 1.39, 52.21], [7.13, 1.39, 50.41], [5.91, 3.48, 48.6], [1.01, 3.48, 46.87], [7.14, 1.4, 43.93], [5.92, 3.48, 42.46], [1.02, 3.48, 40.69], [7.12, 1.4, 38.88], [5.9, 3.48, 37.15], [1.04, 3.48, 34.21], [7.14, 1.4, 32.74], [5.98, 3.49, 30.92], [1.06, 20.09, 29.28], [7.05, 1.25, 27.5], [2.29, 5.55, 53.66], [1.05, 3.47, 52.21], [3.48, 3.47, 50.41], [2.25, 5.56, 48.6], [4.69, 5.56, 46.87], [3.48, 3.48, 43.93], [2.27, 5.56, 42.46], [4.7, 5.56, 40.69], [3.46, 3.48, 38.88], [2.24, 5.56, 37.15], [4.72, 5.56, 34.21], [3.48, 3.48, 32.74], [2.18, 5.66, 30.88], [4.57, 1.36, 29.08], [3.34, 3.38, 27.05], [6.04, 20.11, 53.66], [4.81, 18.03, 52.21], [7.23, 18.03, 50.41], [6.01, 20.12, 48.6], [1.1, 20.13, 46.87], [7.24, 18.04, 43.93], [6.02, 20.12, 42.46], [1.12, 20.12, 40.69], [7.22, 18.04, 38.88], [6.0, 20.13, 37.15], [1.13, 20.12, 34.21], [7.23, 18.04, 32.74], [5.89, 20.22, 30.96], [1.06, 16.0, 29.26], [7.18, 18.03, 27.49], [2.27, 1.39, 53.66], [1.15, 20.11, 52.21], [3.57, 20.11, 50.41], [2.23, 1.4, 48.6], [4.66, 1.4, 46.87], [3.58, 20.12, 43.93], [2.24, 1.4, 42.46], [4.68, 1.4, 40.69], [3.56, 20.12, 38.88], [2.22, 1.4, 37.15], [4.69, 1.4, 34.21], [3.57, 20.12, 32.74], [2.19, 1.42, 30.97], [4.75, 18.03, 29.2], [3.39, 20.05, 27.53], [6.02, 15.95, 53.66], [4.78, 13.87, 52.21], [7.21, 13.87, 50.41], [5.98, 15.96, 48.6], [1.08, 15.97, 46.87], [7.21, 13.88, 43.93], [6.0, 15.96, 42.46], [1.09, 15.96, 40.69], [7.19, 13.88, 38.88], [5.97, 15.97, 37.15], [1.11, 15.96, 34.21], [7.21, 13.88, 32.74], [5.98, 15.97, 31.03], [1.09, 11.85, 29.01], [7.15, 14.03, 27.55], [2.36, 18.03, 53.66], [1.12, 15.95, 52.21], [3.55, 15.95, 50.41], [2.33, 18.04, 48.6], [4.76, 18.05, 46.87], [3.56, 15.96, 43.93], [2.34, 18.04, 42.46], [4.78, 18.04, 40.69], [3.54, 15.96, 38.88], [2.31, 18.05, 37.15], [4.79, 18.04, 34.21], [3.55, 15.96, 32.74], [2.35, 18.06, 31.06], [4.75, 13.88, 29.27], [3.53, 15.94, 27.57], [6.0, 11.79, 53.66], [4.76, 9.71, 52.21], [7.18, 9.71, 50.41], [5.96, 11.8, 48.6], [1.05, 11.81, 46.87], [7.19, 9.72, 43.93], [5.97, 11.8, 42.46], [1.07, 11.8, 40.69], [7.17, 9.72, 38.88], [5.95, 11.81, 37.15], [1.08, 11.8, 34.21], [7.18, 9.72, 32.74], [5.97, 11.8, 31.03], [1.12, 7.59, 29.05], [7.31, 9.81, 27.11], [2.34, 13.87, 53.66], [1.1, 11.79, 52.21], [3.52, 11.79, 50.41], [2.3, 13.88, 48.6], [4.74, 13.89, 46.87], [3.53, 11.8, 43.93], [2.31, 13.88, 42.46], [4.75, 13.88, 40.69], [3.51, 11.8, 38.88], [2.29, 13.89, 37.15], [4.77, 13.88, 34.21], [3.53, 11.8, 32.74], [2.28, 13.83, 30.99], [4.67, 9.78, 29.08], [3.53, 11.92, 27.39], [2.31, 9.71, 53.66], [1.08, 7.63, 52.21], [3.5, 7.63, 50.41], [2.28, 9.72, 48.6], [4.71, 9.73, 46.87], [3.51, 7.64, 43.93], [2.29, 9.72, 42.46], [4.73, 9.72, 40.69], [3.49, 7.64, 38.88], [2.26, 9.73, 37.15], [4.74, 9.72, 34.21], [3.5, 7.64, 32.74], [2.44, 9.72, 30.85], [4.77, 5.61, 29.1], [3.52, 7.69, 27.41]], "relaxed_positions_A": [[2.34, 6.09, 7.16], [4.53, 7.24, 7.86], [1.87, 3.65, 7.95], [7.25, 2.57, 6.82], [6.15, 6.0, 9.33], [6.5, 3.4, 9.11], [1.24, 7.01, 9.32], [3.84, 2.68, 9.35], [0.06, 2.6, 11.41], [2.49, 3.47, 11.39], [4.92, 6.9, 11.45], [2.44, 6.05, 11.48], [3.66, 2.57, 13.53], [1.26, 6.93, 13.57], [6.14, 3.47, 13.57], [6.17, 6.1, 13.61], [2.5, 6.1, 15.66], [4.93, 6.93, 15.7], [2.47, 3.47, 15.7], [7.33, 2.57, 15.74], [6.13, 6.04, 17.79], [6.14, 3.47, 17.83], [1.26, 6.93, 17.83], [3.71, 2.63, 17.86], [0.05, 2.66, 19.91], [2.51, 3.42, 20.03], [4.93, 6.93, 19.95], [2.47, 6.01, 19.99], [3.68, 2.52, 22.17], [1.36, 6.89, 22.13], [6.14, 3.48, 22.08], [6.22, 6.11, 22.09], [2.32, 6.19, 24.39], [7.09, 0.26, 23.59], [2.41, 3.66, 24.21], [7.3, 2.68, 24.28], [7.28, 13.02, 7.16], [2.12, 14.18, 7.86], [6.81, 10.58, 7.95], [4.84, 9.5, 6.82], [3.75, 12.93, 9.33], [4.09, 10.33, 9.11], [6.18, 13.94, 9.32], [1.43, 9.62, 9.35], [4.99, 9.53, 11.41], [0.09, 10.41, 11.39], [2.52, 13.83, 11.45], [7.38, 12.98, 11.48], [1.26, 9.5, 13.53], [6.2, 13.87, 13.57], [3.73, 10.4, 13.57], [3.77, 13.03, 13.61], [0.1, 13.03, 15.66], [2.53, 13.87, 15.7], [0.06, 10.4, 15.7], [4.93, 9.5, 15.74], [3.72, 12.97, 17.79], [3.73, 10.4, 17.83], [6.2, 13.87, 17.83], [1.3, 9.56, 17.86], [4.93, 9.56, 19.92], [0.05, 10.34, 20.0], [2.53, 13.86, 19.95], [0.07, 12.92, 19.95], [1.19, 9.46, 22.15], [6.25, 13.73, 22.06], [3.66, 10.37, 22.09], [3.78, 13.01, 22.09], [7.3, 13.07, 24.27], [4.51, 7.1, 23.62], [7.19, 10.53, 24.18], [4.76, 9.54, 24.29], [4.87, 19.95, 7.16], [6.93, 0.31, 7.86], [4.4, 17.52, 7.95], [2.44, 16.43, 6.82], [1.34, 19.87, 9.33], [1.69, 17.26, 9.11], [3.65, 0.07, 9.32], [6.37, 16.55, 9.35], [2.58, 16.47, 11.41], [5.02, 17.34, 11.39], [7.45, 20.77, 11.45], [4.97, 19.92, 11.48], [6.19, 16.44, 13.53], [3.79, 20.8, 13.57], [1.32, 17.33, 13.57], [1.36, 19.97, 13.61], [5.03, 19.97, 15.66], [0.12, 20.8, 15.7], [4.99, 17.33, 15.7], [2.52, 16.44, 15.74], [1.32, 19.9, 17.79], [1.32, 17.33, 17.83], [3.79, 20.8, 17.83], [6.23, 16.5, 17.86], [2.55, 16.49, 19.88], [4.98, 17.34, 19.95], [0.04, 0.04, 19.93], [5.03, 19.92, 19.99], [6.18, 16.33, 21.98], [3.99, 20.69, 22.23], [1.26, 17.37, 21.99], [1.48, 19.98, 22.03], [5.12, 20.03, 24.43], [2.13, 14.11, 23.63], [4.63, 17.77, 23.45], [2.42, 16.59, 24.18], [5.96, 7.64, 53.7], [4.72, 5.57, 52.25], [7.15, 5.57, 50.45], [5.92, 7.66, 48.65], [1.02, 7.66, 46.91], [7.15, 5.57, 43.97], [5.94, 7.65, 42.5], [1.03, 7.66, 40.73], [7.13, 5.58, 38.92], [5.91, 7.66, 37.19], [1.05, 7.65, 34.25], [7.15, 5.57, 32.78], [5.85, 7.56, 30.87], [0.97, 3.46, 29.04], [7.11, 5.6, 27.34], [5.94, 3.48, 53.7], [4.7, 1.41, 52.25], [7.12, 1.41, 50.45], [5.9, 3.5, 48.65], [0.99, 3.5, 46.91], [7.13, 1.41, 43.97], [5.91, 3.49, 42.5], [1.01, 3.5, 40.73], [7.11, 1.42, 38.92], [5.89, 3.5, 37.19], [1.02, 3.49, 34.25], [7.12, 1.41, 32.78], [5.94, 3.51, 30.94], [1.06, 20.11, 29.3], [7.05, 1.27, 27.51], [2.28, 5.56, 53.7], [1.04, 3.49, 52.25], [3.46, 3.49, 50.45], [2.24, 5.58, 48.65], [4.68, 5.58, 46.91], [3.47, 3.49, 43.97], [2.26, 5.57, 42.5], [4.69, 5.58, 40.73], [3.45, 3.5, 38.92], [2.23, 5.58, 37.19], [4.71, 5.57, 34.25], [3.47, 3.49, 32.78], [2.2, 5.65, 30.89], [4.57, 1.38, 29.14], [3.35, 3.4, 27.14], [6.03, 20.12, 53.7], [4.8, 18.05, 52.25], [7.22, 18.05, 50.45], [6.0, 20.14, 48.65], [1.09, 20.14, 46.91], [7.23, 18.05, 43.97], [6.01, 20.13, 42.5], [1.11, 20.14, 40.73], [7.21, 18.06, 38.92], [5.98, 20.14, 37.19], [1.12, 20.13, 34.25], [7.22, 18.05, 32.78], [5.9, 20.21, 30.99], [1.05, 16.0, 29.29], [7.18, 18.05, 27.51], [2.25, 1.4, 53.7], [1.14, 20.13, 52.25], [3.56, 20.13, 50.45], [2.22, 1.42, 48.65], [4.65, 1.42, 46.91], [3.57, 20.13, 43.97], [2.23, 1.41, 42.5], [4.67, 1.41, 40.73], [3.55, 20.14, 38.92], [2.21, 1.42, 37.19], [4.68, 1.41, 34.25], [3.56, 20.13, 32.78], [2.18, 1.45, 30.98], [4.74, 18.05, 29.24], [3.4, 20.08, 27.53], [6.01, 15.96, 53.7], [4.77, 13.89, 52.25], [7.19, 13.89, 50.45], [5.97, 15.98, 48.65], [1.07, 15.98, 46.91], [7.2, 13.89, 43.97], [5.99, 15.97, 42.5], [1.08, 15.98, 40.73], [7.18, 13.9, 38.92], [5.96, 15.98, 37.19], [1.1, 15.97, 34.25], [7.2, 13.89, 32.78], [5.97, 15.98, 31.04], [1.08, 11.86, 29.05], [7.15, 14.03, 27.54], [2.35, 18.04, 53.7], [1.11, 15.97, 52.25], [3.54, 15.97, 50.45], [2.31, 18.06, 48.65], [4.75, 18.06, 46.91], [3.54, 15.97, 43.97], [2.33, 18.05, 42.5], [4.76, 18.06, 40.73], [3.52, 15.98, 38.92], [2.3, 18.06, 37.19], [4.78, 18.05, 34.25], [3.54, 15.97, 32.78], [2.34, 18.07, 31.08], [4.74, 13.9, 29.29], [3.53, 15.95, 27.57], [5.98, 11.8, 53.7], [4.75, 9.73, 52.25], [7.17, 9.73, 50.45], [5.95, 11.82, 48.65], [1.04, 11.82, 46.91], [7.18, 9.73, 43.97], [5.96, 11.81, 42.5], [1.06, 11.82, 40.73], [7.16, 9.74, 38.92], [5.94, 11.82, 37.19], [1.07, 11.81, 34.25], [7.17, 9.73, 32.78], [5.97, 11.8, 31.05], [1.1, 7.61, 29.08], [7.28, 9.82, 27.18], [2.33, 13.88, 53.7], [1.09, 11.81, 52.25], [3.51, 11.81, 50.45], [2.29, 13.9, 48.65], [4.72, 13.9, 46.91], [3.52, 11.81, 43.97], [2.3, 13.89, 42.5], [4.74, 13.9, 40.73], [3.5, 11.82, 38.92], [2.28, 13.9, 37.19], [4.75, 13.89, 34.25], [3.51, 11.81, 32.78], [2.27, 13.85, 31.0], [4.66, 9.78, 29.15], [3.52, 11.92, 27.41], [2.3, 9.72, 53.7], [1.07, 7.65, 52.25], [3.49, 7.65, 50.45], [2.27, 9.74, 48.65], [4.7, 9.74, 46.91], [3.5, 7.65, 43.97], [2.28, 9.73, 42.5], [4.72, 9.74, 40.73], [3.48, 7.66, 38.92], [2.25, 9.74, 37.19], [4.73, 9.73, 34.25], [3.49, 7.65, 32.78], [2.39, 9.74, 30.88], [4.75, 5.62, 29.15], [3.52, 7.7, 27.43]], "largest_force_eV_per_A": 0.014}, "notes_on_the_results": {"warnings": ["The slab of Sb₂TeSe₂ carries a field, by which its levels are put 0.69 eV lower at the interface than in its middle. The values are less sure for that.", "In the slab of Sb₂TeSe₂, the elements' potentials have shifted from the bulk's by amounts that differ by 0.26 eV, and their mean places its edges.", "Alone, the slab of Sb₂TeSe₂ has states deep in its gap, as a face that isn't fully reconstructed does. Its bare levels, the dipole and the work may therefore be far from a real surface's, and so may the line-up where the crystals hardly bond.", "Spin–orbit coupling may close or invert Sb₂TeSe₂'s gap, so its edges may be out by a few tenths of an eV.", "The comparison with measurements had no search of the whole zone, and took every spin–orbit shift from r²SCAN, so it doesn't test how the edges of Sb₂TeSe₂ are found here."]}, "run_times": ["structure search with the learned potential PET-MAD and D3 (258 atoms): 424 s on 16 vCPUs (AMD EPYC).", "r²SCAN+rVV10 potentials and edges of a bulk crystal in our DFT code, 2 runs (5 to 8 atoms): 6 to 8 s each on 16 vCPUs (AMD EPYC).", "HSE06 band edges of a bulk crystal in our DFT code, 2 runs (5 to 8 atoms): 17 to 21 s each on 16 vCPUs (AMD EPYC, Intel Xeon).", "r²SCAN+rVV10 relaxation of a slab in our DFT code (258 atoms): 939 s on 60 vCPUs (Intel Xeon).", "r²SCAN+rVV10 single point of a slab in our DFT code (258 atoms): 447 s on 60 vCPUs (Intel Xeon).", "r²SCAN+rVV10 relaxation of a slab in our DFT code, 2 runs (108 to 150 atoms): 210 to 800 s each on 16 vCPUs (AMD EPYC, Intel Xeon).", "r²SCAN+rVV10 single point of a slab in our DFT code, 2 runs (108 to 150 atoms): 208 to 586 s each on 16 vCPUs (AMD EPYC, Intel Xeon).", "r²SCAN+rVV10 relaxation of a slab in our DFT code, with no result as it stopped with an error, 2 runs: 295 to 452 s each on 16 vCPUs (AMD EPYC).", "HSE06 band edges of CuAlTe₂, at listed points and over the zone, in our DFT code (8 atoms): 19 s on 16 vCPUs (AMD EPYC).", "HSE06 band edges of Sb₂TeSe₂, at listed points and over the zone, in our DFT code (5 atoms): 22 s on 16 vCPUs (Intel Xeon).", "HSE06 band edges of Sb₂TeSe₂ over the zone, without and with spin–orbit coupling, each started from r²SCAN, in our DFT code (5 atoms): 251 s on 16 vCPUs (Intel Xeon)."]}